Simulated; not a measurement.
{"material": "P6₃/mmc Ti₂AlC(0001) on F-43m YNiBi(110)", "family": "metals on semiconductors and insulators", "design": {"substrate": "YNiBi", "film": "Ti2AlC", "fit": 1}, "method": "One abrupt interface between two stoichiometric slabs in vacuum, at 0 K, with the film strained to the substrate. Indices are on the axes of each space group's standard setting. Each crystal was relaxed beforehand in r²SCAN+rVV10 in VASP. The learned potential PET-MAD ranked its faces and endings, and with D3 chose the arrangement, and but for magnetic metals and some other magnets set the film's thinning and inner displacements and each slab's far face, which DFT holds as they are. r²SCAN+rVV10 in our DFT code (PAW, 480 eV, dipole correction) relaxed up to 6 Å on each side of the interface, and the same atoms of each slab alone, for up to three pairs of endings. The values are those of the pair with the highest work of separation less the cost of its two cuts, which is the potential's less what the bare slabs gain in DFT. Band edges are those of the unstrained bulk crystals in HSE06, plus any spin–orbit shift from r²SCAN in VASP, lined up by the atoms' potentials in each slab's middle, and followed to the interface along any field there.", "check_against_measurements": {"summary": "The barriers were compared with published measurements on 249 pairs, whatever face was measured and with a pair's two barriers related by its measured gap, and were 0.45 eV off for electrons and 0.53 for holes (root mean square), with the largest misses on wide gaps. Their differences between two substrates under one metal beat predicting none, though for electrons only narrowly without the gaps of over 5 eV, but those between two metals on one substrate didn't: they were 0.44 eV off against 0.38, though 70% of those measured at 0.2 eV or more had the right sign. The works were compared with those of 62 pairs, mostly from liquid drops on ceramics or glass and then raised by 28% (the median by which the solid metals' calculated surface energies exceed their liquids' measured surface tensions), and were 0.76 J/m² too high on average, most of all on nitrides, SiC and diamond, and their differences were worse than predicting none (1.04 against 0.54 J/m²). The dipole is unchecked. Where two metals' barriers were calculated to differ by 0.65 eV or more, the measured difference was typically a third of that, so a ranking of metals is the calculation's, and may not hold in real contacts. The 25 electron barriers that were calculated at 0.6 eV or less, with 1.5 eV or more for holes, were 0.5 eV too low on average. About a fifth of the library was added after this comparison: most of its magnets, ordered alloys and semimetals, every crystal of over 24 atoms, and those with Pr, Nd or a noble gas. Eleven electron barriers with those metals, seven of them Cr's, were then 0.77 eV off, or 0.43 without Cr on BN, which was 2.2 eV too low. Three more were stopped unfinished.", "properties": {"electron barrier": {"bar": "missed, with an error in a change of substrate of 0.63 eV, against a bar of 0.40 and 1.31 for predicting no change", "least_change_taken_as_resolved": "0.65 eV"}, "hole barrier": {"bar": "missed, with an error in a change of substrate of 0.80 eV, against a bar of 0.40 and 1.71 for predicting no change", "least_change_taken_as_resolved": "0.8 eV"}}, "failed": {"a barrier's change between two metals on one substrate": "an error of 0.44 eV, against a bar of 0.40 and 0.38 for predicting no change", "work of separation": "an error in a change of 1.04 J/m², against a bar of 0.45 and 0.54 for predicting no change"}}, "known_limit": "Against measurements of liquid metals on crystals with a gap, this method's works of separation did worse than predicting no change. They are those of ideal, clean faces, and can be many times the measured ones, above all on diamond, SiC and nitrides. Our DFT code often warns that a k-mesh, which is shifted off Γ, lacks the crystal's symmetry. For 107 bulk crystals with that warning, the HSE06 gaps were within 0.1 eV of VASP's. Its effect on the slabs is untested.", "warnings": ["Spin–orbit coupling may close or invert YNiBi's gap, which these edges don't allow for, so they may be out by a few tenths of an eV.", "Nothing tests how far the two crystals would react in time, or whether this interface could be grown. Other faces, endings or oxygen contents can give very different values."], "substrate": {"formula": "YNiBi", "space_group": "F-43m", "lattice_lengths_A": [6.427, 6.427, 6.427], "face": "(110)", "cells_in_the_ending": 1, "outer_planes_before_relaxing": "YNiBi, YNiBi at 2.3 Å", "on_the_relaxed_bare_face": "each element's outermost atom lies at a depth of 0.0 Å for Bi, 0.2 Å for Y and 0.4 Å for Ni", "hse06_gap_eV": 0.22, "r2scan_rvv10_gap_without_spin_orbit_coupling_eV": 0.3, "spin_orbit_coupling_included": true, "bare_ionisation_energy_eV": 3.67, "bare_electron_affinity_eV": 3.45}, "film": {"formula": "Ti2AlC", "space_group": "P6_3/mmc", "lattice_lengths_A": [3.052, 3.052, 13.682], "face": "(0001)", "cells_in_the_ending": 1, "outer_planes_before_relaxing": "Ti, C at 1.1 Å, Ti at 2.3 Å", "on_the_relaxed_bare_face": "each element's outermost atom lies at a depth of 0.0 Å for Ti, 1.1 Å for C and 4.6 Å for Al", "note": "The lattice lengths are the unstrained crystal's, and the bare levels the strained film's.", "bare_work_function_eV": 4.8}, "fit": "11 cells of Ti₂AlC(0001) on 3 of YNiBi(110), with [5-4-10] along [1-1-2], in 87.6 Å² and 178 atoms; the film is strained by +2.6% and −3.8% in the plane and +0.5% along its normal", "values": {"electron_barrier_eV": 0.02, "hole_barrier_eV": 0.2, "work_of_separation_J_per_m2": 3.09, "shortest_distance_across_A": 2.51, "interface_dipole_eV": 1.33}, "standard_errors": {}, "definitions": {"electron_barrier_eV": "The substrate's conduction edge less the Fermi level.", "hole_barrier_eV": "The Fermi level less the substrate's valence edge.", "work_of_separation_J_per_m2": "The energy to part the interface into two relaxed slabs, with the film still strained.", "shortest_distance_across_A": "The shortest distance between an atom of the substrate and one of the film.", "interface_dipole_eV": "How far joining raises the film's levels against the substrate's, from where a common vacuum level puts them."}, "search": ["the learned potential PET-MAD, with D3's dispersion, relaxed 32 placings of 2 pairs of endings, and has a work of separation of 3.28 J/m² for this one", "YNiBi ends, before relaxing and in one cell of its face, in YNiBi, YNiBi at 2.3 Å", "Ti₂AlC ends, before relaxing and in one cell of its face, in Ti, C at 1.1 Å, Ti at 2.3 Å"], "other_endings": ["in the same DFT with Ti₂AlC ending in Al, Ti at 2.3 Å, which ranks 1.12 J/m² behind: electron barrier 0.08 eV, hole barrier 0.14 eV, dipole +0.76 eV and work of separation 1.97 J/m², with a bare work function of 4.29 eV for Ti₂AlC and Al–Ni nearest across (its joined cell's furthest atom, of Ni, moved 1.12 Å)"], "bonding": "shortest distance across 2.51 Å (Ti–Ni, the film's atom first); contacts within 1.17 times their covalent radii and 0.7 Å of both atoms' shortest: Ti–Ni 8.0 per nm² at 2.51–3.02 Å, Ti–Bi 8.0 per nm² at 2.84–3.10 Å, Ti–Y 8.0 per nm² at 3.01–3.44 Å", "structure": {"cell_A": [[4.545, 6.427, 0.0], [-9.09, 6.427, 0.0], [0.0, 0.0, 48.0]], "symbols": "Y Ni Bi Y Ni Bi Y Ni Bi Y Ni Bi Y Ni Bi Y Ni Bi Y Ni Bi Y Ni Bi Y Ni Bi Y Ni Bi Y Ni Bi Y Ni Bi Y Ni Bi Y Ni Bi Y Ni Bi Y Ni Bi Y Ni Bi Y Ni Bi Y Ni Bi Y Ni Bi Y Ni Bi Y Ni Bi Y Ni Bi Y Ni Bi Y Ni Bi Y Ni Bi Y Ni Bi Y Ni Bi Y Ni Bi Y Ni Bi Al Ti C Ti Al Ti C Ti Al Ti C Ti Al Ti C Ti Al Ti C Ti Al Ti C Ti Al Ti C Ti Al Ti C Ti Al Ti C Ti Al Ti C Ti Al Ti C Ti Al Ti C Ti Al Ti C Ti Al Ti C Ti Al Ti C Ti Al Ti C Ti Al Ti C Ti Al Ti C Ti Al Ti C Ti Al Ti C Ti Al Ti C Ti Al Ti C Ti", "substrate_atoms": 90, "positions_from_the_learned_potential_A": [[-2.28, 9.63, 6.91], [-4.55, 7.96, 7.06], [-2.27, 6.47, 6.74], [-4.55, 6.43, 9.13], [-2.27, 11.25, 9.12], [-4.55, 9.66, 9.15], [-2.27, 9.64, 11.42], [-4.54, 8.03, 11.42], [-2.27, 6.43, 11.42], [-4.54, 6.43, 13.7], [-2.27, 11.25, 13.7], [-4.54, 9.64, 13.7], [-2.27, 9.64, 15.97], [-4.54, 8.03, 15.97], [-2.27, 6.43, 15.97], [-4.54, 6.43, 18.24], [-2.27, 11.25, 18.24], [-4.54, 9.64, 18.24], [-2.27, 9.64, 20.51], [-4.54, 8.03, 20.51], [-2.27, 6.43, 20.51], [-4.54, 6.44, 22.76], [-2.27, 11.24, 22.79], [-4.55, 9.66, 22.8], [-2.28, 9.67, 25.11], [-4.55, 8.04, 25.01], [-2.27, 6.43, 25.03], [-4.55, 6.26, 27.17], [-2.22, 11.06, 27.76], [-4.52, 9.42, 27.45], [-6.82, 9.63, 6.91], [-0.0, 1.53, 7.06], [-6.82, 6.47, 6.74], [-4.55, 12.85, 9.13], [2.27, 4.82, 9.12], [-0.0, 3.23, 9.15], [-6.82, 9.64, 11.42], [0.0, 1.61, 11.42], [-6.82, 6.43, 11.42], [0.0, 0.0, 13.7], [2.27, 4.82, 13.7], [0.0, 3.21, 13.7], [2.27, 3.21, 15.97], [0.0, 1.61, 15.97], [-6.82, 6.43, 15.97], [0.0, 0.0, 18.24], [2.27, 4.82, 18.24], [0.0, 3.21, 18.24], [2.27, 3.21, 20.51], [0.0, 1.61, 20.51], [-6.82, 6.43, 20.51], [-0.0, 0.0, 22.76], [2.27, 4.8, 22.81], [0.01, 3.23, 22.79], [2.27, 3.24, 25.16], [-0.0, 1.61, 25.02], [-6.81, 6.44, 25.01], [-4.49, 12.62, 27.18], [2.24, 4.7, 27.81], [-0.09, 3.07, 27.39], [-2.28, 3.21, 6.91], [-0.0, 7.96, 7.06], [2.27, 6.47, 6.74], [-0.0, 6.43, 9.13], [-2.27, 4.82, 9.12], [-4.55, 3.23, 9.15], [-2.27, 3.21, 11.42], [-0.0, 8.03, 11.42], [2.27, 6.43, 11.42], [0.0, 6.43, 13.7], [-2.27, 4.82, 13.7], [-4.54, 3.21, 13.7], [-2.27, 3.21, 15.97], [-0.0, 8.03, 15.97], [2.27, 6.43, 15.97], [0.0, 6.43, 18.24], [-2.27, 4.82, 18.24], [0.0, 9.64, 18.24], [-2.27, 3.21, 20.51], [-0.0, 8.03, 20.51], [2.27, 6.43, 20.51], [0.01, 6.44, 22.77], [-2.27, 4.82, 22.78], [-4.55, 3.24, 22.78], [-2.27, 3.24, 25.06], [0.0, 8.05, 24.99], [2.29, 6.43, 25.03], [0.01, 6.34, 27.18], [-2.26, 4.81, 27.71], [0.04, 9.52, 27.4], [-3.51, 3.41, 41.26], [-1.74, 3.59, 39.02], [-2.85, 4.95, 37.86], [-3.54, 3.38, 36.7], [-1.77, 3.57, 34.45], [-3.54, 3.38, 32.18], [-2.85, 4.94, 31.04], [-1.76, 3.61, 29.87], [1.45, 6.92, 41.26], [3.21, 7.1, 39.02], [-2.44, 2.03, 37.86], [1.42, 6.89, 36.7], [3.19, 7.07, 34.45], [1.41, 6.89, 32.2], [-2.44, 2.02, 30.99], [3.2, 7.06, 29.89], [-1.03, 5.17, 41.26], [0.74, 5.34, 39.02], [-0.37, 6.7, 37.86], [-1.06, 5.14, 36.7], [0.71, 5.32, 34.45], [-1.07, 5.12, 32.19], [-0.39, 6.68, 31.06], [0.78, 5.34, 29.93], [-4.75, 12.18, 41.26], [-7.53, 5.93, 39.02], [0.45, 0.86, 37.86], [-4.78, 12.15, 36.7], [-7.55, 5.9, 34.45], [-4.76, 12.15, 32.2], [0.45, 0.86, 31.03], [-7.46, 5.95, 29.91], [1.86, 4.0, 41.26], [-5.46, 10.6, 39.02], [2.52, 5.53, 37.86], [1.83, 3.97, 36.7], [-5.49, 10.58, 34.45], [1.83, 3.96, 32.21], [2.53, 5.53, 31.09], [-5.47, 10.66, 29.91], [-0.62, 2.24, 41.26], [1.15, 2.42, 39.02], [0.04, 3.78, 37.86], [-0.65, 2.21, 36.7], [1.12, 2.4, 34.45], [-0.66, 2.21, 32.17], [0.04, 3.76, 31.02], [1.16, 2.39, 29.9], [-6.41, 4.58, 41.26], [-4.64, 4.76, 39.02], [-5.74, 6.12, 37.86], [-6.43, 4.55, 36.7], [-4.66, 4.74, 34.45], [-6.42, 4.54, 32.19], [-5.72, 6.12, 31.06], [-4.63, 4.78, 29.89], [-4.34, 9.26, 41.26], [-2.57, 9.43, 39.02], [-3.68, 10.79, 37.86], [-4.37, 9.23, 36.7], [-2.59, 9.41, 34.45], [-4.35, 9.23, 32.18], [-3.65, 10.8, 31.02], [-2.56, 9.47, 29.82], [-6.82, 7.5, 41.26], [-5.05, 7.68, 39.02], [-6.16, 9.04, 37.86], [-6.85, 7.47, 36.7], [-5.07, 7.66, 34.45], [-6.85, 7.48, 32.19], [-6.15, 9.06, 31.02], [-5.04, 7.7, 29.94], [-1.45, 8.09, 41.26], [0.32, 8.27, 39.02], [-0.79, 9.62, 37.86], [-1.48, 8.06, 36.7], [0.3, 8.24, 34.45], [-1.49, 8.05, 32.17], [-0.79, 9.62, 31.01], [0.3, 8.21, 29.94], [-3.93, 6.34, 41.26], [-2.16, 6.51, 39.02], [-3.26, 7.87, 37.86], [-3.96, 6.3, 36.7], [-2.18, 6.49, 34.45], [-3.94, 6.31, 32.19], [-3.26, 7.88, 31.0], [-2.17, 6.48, 29.86]], "relaxed_positions_A": [[-2.28, 9.63, 6.91], [-4.55, 7.96, 7.06], [-2.27, 6.47, 6.74], [-4.55, 6.43, 9.13], [-2.27, 11.25, 9.12], [-4.55, 9.66, 9.15], [-2.27, 9.64, 11.42], [-4.54, 8.03, 11.42], [-2.27, 6.43, 11.42], [-4.54, 6.43, 13.7], [-2.27, 11.25, 13.7], [-4.54, 9.64, 13.7], [-2.27, 9.64, 15.97], [-4.54, 8.03, 15.97], [-2.27, 6.43, 15.97], [-4.54, 6.43, 18.24], [-2.27, 11.25, 18.24], [-4.54, 9.64, 18.24], [-2.27, 9.64, 20.51], [-4.54, 8.03, 20.51], [-2.27, 6.43, 20.51], [-4.54, 6.43, 22.76], [-2.27, 11.24, 22.78], [-4.55, 9.64, 22.8], [-2.27, 9.66, 25.1], [-4.54, 8.03, 25.02], [-2.27, 6.44, 25.01], [-4.57, 6.22, 27.15], [-2.24, 11.0, 27.76], [-4.53, 9.38, 27.44], [-6.82, 9.63, 6.91], [-0.0, 1.53, 7.06], [-6.82, 6.47, 6.74], [-4.55, 12.85, 9.13], [2.27, 4.82, 9.12], [-0.0, 3.23, 9.15], [-6.82, 9.64, 11.42], [0.0, 1.61, 11.42], [-6.82, 6.43, 11.42], [0.0, 0.0, 13.7], [2.27, 4.82, 13.7], [0.0, 3.21, 13.7], [2.27, 3.21, 15.97], [0.0, 1.61, 15.97], [-6.82, 6.43, 15.97], [0.0, 0.0, 18.24], [2.27, 4.82, 18.24], [0.0, 3.21, 18.24], [2.27, 3.21, 20.51], [0.0, 1.61, 20.51], [-6.82, 6.43, 20.51], [-0.01, -0.0, 22.76], [2.27, 4.8, 22.81], [0.01, 3.21, 22.8], [2.26, 3.23, 25.15], [-0.0, 1.6, 25.03], [-6.82, 6.44, 24.97], [-4.45, 12.58, 27.19], [2.23, 4.72, 27.77], [-0.1, 3.04, 27.4], [-2.28, 3.21, 6.91], [-0.0, 7.96, 7.06], [2.27, 6.47, 6.74], [-0.0, 6.43, 9.13], [-2.27, 4.82, 9.12], [-4.55, 3.23, 9.15], [-2.27, 3.21, 11.42], [0.0, 8.03, 11.42], [2.27, 6.43, 11.42], [0.0, 6.43, 13.7], [-2.27, 4.82, 13.7], [-4.54, 3.21, 13.7], [-2.27, 3.21, 15.97], [0.0, 8.03, 15.97], [2.27, 6.43, 15.97], [0.0, 6.43, 18.24], [-2.27, 4.82, 18.24], [0.0, 9.64, 18.24], [-2.27, 3.21, 20.51], [0.0, 8.03, 20.51], [2.27, 6.43, 20.51], [0.01, 6.42, 22.77], [-2.27, 4.82, 22.79], [-4.55, 3.22, 22.79], [-2.28, 3.24, 25.07], [0.0, 8.04, 25.0], [2.29, 6.43, 25.03], [-0.01, 6.31, 27.19], [-2.26, 4.79, 27.67], [0.04, 9.47, 27.41], [-3.53, 3.39, 41.28], [-1.76, 3.57, 39.03], [-2.87, 4.93, 37.87], [-3.56, 3.36, 36.72], [-1.79, 3.55, 34.46], [-3.55, 3.39, 32.18], [-2.85, 4.96, 31.04], [-1.77, 3.64, 29.84], [1.42, 6.9, 41.28], [3.19, 7.08, 39.03], [-2.46, 2.01, 37.87], [1.4, 6.87, 36.72], [3.17, 7.05, 34.46], [1.42, 6.91, 32.21], [-2.44, 2.03, 30.98], [3.22, 7.06, 29.9], [-1.05, 5.15, 41.28], [0.72, 5.33, 39.03], [-0.39, 6.68, 37.87], [-1.08, 5.12, 36.72], [0.69, 5.3, 34.46], [-1.06, 5.13, 32.19], [-0.38, 6.69, 31.07], [0.78, 5.35, 29.92], [-4.77, 12.16, 41.28], [-7.55, 5.91, 39.03], [0.43, 0.84, 37.87], [-4.8, 12.13, 36.72], [-7.57, 5.88, 34.46], [-4.76, 12.16, 32.21], [0.46, 0.87, 31.04], [-7.46, 5.95, 29.91], [1.84, 3.98, 41.28], [-5.48, 10.58, 39.03], [2.5, 5.51, 37.87], [1.81, 3.95, 36.72], [-5.51, 10.56, 34.46], [1.82, 3.97, 32.2], [2.53, 5.55, 31.09], [-5.47, 10.67, 29.89], [-0.64, 2.23, 41.28], [1.13, 2.4, 39.03], [0.02, 3.76, 37.87], [-0.67, 2.2, 36.72], [1.1, 2.38, 34.46], [-0.66, 2.23, 32.17], [0.05, 3.77, 31.0], [1.18, 2.4, 29.89], [-6.43, 4.56, 41.28], [-4.66, 4.74, 39.03], [-5.76, 6.1, 37.87], [-6.46, 4.53, 36.72], [-4.68, 4.72, 34.46], [-6.42, 4.55, 32.19], [-5.72, 6.13, 31.06], [-4.64, 4.78, 29.88], [-4.36, 9.24, 41.28], [-2.59, 9.42, 39.03], [-3.7, 10.77, 37.87], [-4.39, 9.21, 36.72], [-2.61, 9.39, 34.46], [-4.35, 9.25, 32.18], [-3.65, 10.81, 31.03], [-2.55, 9.49, 29.82], [-6.84, 7.48, 41.28], [-5.07, 7.66, 39.03], [-6.18, 9.02, 37.87], [-6.87, 7.45, 36.72], [-5.09, 7.64, 34.46], [-6.85, 7.5, 32.2], [-6.14, 9.07, 31.02], [-5.03, 7.7, 29.93], [-1.47, 8.07, 41.28], [0.3, 8.25, 39.03], [-0.81, 9.6, 37.87], [-1.5, 8.04, 36.72], [0.28, 8.22, 34.46], [-1.49, 8.06, 32.17], [-0.78, 9.63, 31.0], [0.31, 8.21, 29.94], [-3.95, 6.32, 41.28], [-2.18, 6.49, 39.03], [-3.28, 7.85, 37.87], [-3.98, 6.29, 36.72], [-2.2, 6.47, 34.46], [-3.94, 6.32, 32.19], [-3.26, 7.89, 30.99], [-2.16, 6.48, 29.86]], "largest_force_eV_per_A": 0.02}, "run_times": ["structure search with the learned potential PET-MAD and D3 (178 atoms): 191 s on 16 vCPUs (AMD EPYC).", "r²SCAN+rVV10 potentials and edges of a bulk crystal in our DFT code (3 atoms): 10 s on 16 vCPUs (AMD EPYC).", "HSE06 band edges of a bulk crystal in our DFT code (3 atoms): 12 s on 16 vCPUs (AMD EPYC).", "r²SCAN+rVV10 relaxation of a slab in our DFT code, 5 runs (88 to 178 atoms): 95 to 701 s each on 16 vCPUs (AMD EPYC).", "r²SCAN+rVV10 single point of a slab in our DFT code, 2 runs (178 atoms): 293 to 342 s each on 60 vCPUs (Intel Xeon).", "r²SCAN+rVV10 single point of a slab in our DFT code, 3 runs (88 to 90 atoms): 95 to 118 s each on 16 vCPUs (AMD EPYC)."]}